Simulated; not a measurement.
{"series": "A film of wurtzite AlN (0001), 8 cation planes thick, at the polar bulk's lattice, between two like electrodes, polarised upwards, with one N moved from the film's outermost layer into the electrode at the top face", "what_changes": "both electrodes", "about": "These values are gathered from the members' own records, and the series may have further members that aren't given here. A pair of members is compared in the methods that have both. The methods disagree on it if two put it in opposite orders, each by more than any stated margin, and it's otherwise too close to tell if one is within that margin. Signs are counted likewise. A percentage is null where the mean size is within the margin. Agreement between methods doesn't show that they're right.", "quantities": [{"quantity": "the energy to make the defect, in eV", "methods_and_checks": ["Each is a shorted, periodic stack at 0 K, relaxed in r²SCAN+rVV10 in VASP from one domain, with interfaces that the learned potential PET-MAD proposed. The other methods are single points on that structure. The electrodes are strained onto the film, by amounts and in cells that can differ between members. An alloy is one ordered arrangement. A stack with an electrode of pure Fe, Co or Ni has collinear spin, and any other has no spin, even if it's magnetic. A defect can trade electrons with the electrodes, and a charged one is then a sheet of charge, which can cost more than a dilute one would. These energies have no measured values to be checked against. Faces of nearly the same energy can have very different barriers, and the search can miss a lower one. Between HfO₂, Hf₀.₅Zr₀.₅O₂ and ZrO₂ on one electrode, beyond the usual shift between those films, 30% of the barriers differed by over 0.25 eV (14% of their mean), and the worst by 2.5 eV, which can reverse the change on switching. So such a difference may come from the face that was found, and not from the film or electrode."], "members": [{"member": "Al(111)", "note": "There is one in 58 Å², and the emptied site is 16.8 Å above the bottom cation plane and the atom is 21.6 Å above the bottom cation plane. Its cell has 58 Å², with an electrode strained by up to 3%. It has doubts on a distorted electrode.", "r²SCAN+rVV10": 3.88, "PBEsol": 3.28, "LDA": 3.29, "RPBE": 3.37}, {"member": "IrAl(110)", "note": "There is one in 83 Å², and the emptied site is 16.7 Å above the bottom cation plane and the atom is 21.7 Å above the bottom cation plane. Its cell has 83 Å², with an electrode strained by up to 6%. It has doubts on the k-mesh.", "r²SCAN+rVV10": 4.54, "PBEsol": 3.94, "LDA": 3.72, "RPBE": 4.56}, {"member": "Mo(110)", "note": "There is one in 42 Å², and the emptied site is 16.9 Å above the bottom cation plane and the atom is 21.0 Å above the bottom cation plane. Its cell has 42 Å², with an electrode strained by up to 1%. It has doubts on a distorted electrode.", "r²SCAN+rVV10": 2.96, "PBEsol": 2.42, "LDA": 2.44, "RPBE": 2.6}, {"member": "MoSi₂(110)", "note": "There is one in 75 Å², and the emptied site is 16.9 Å above the bottom cation plane and the atom is 20.7 Å above the bottom cation plane. Its cell has 75 Å², with an electrode strained by up to 3%. It has doubts on a distorted electrode.", "r²SCAN+rVV10": 4.85, "PBEsol": 4.27, "LDA": 4.22, "RPBE": 4.44}, {"member": "NiAl(110)", "note": "There is one in 42 Å², and the emptied site is 16.8 Å above the bottom cation plane and the atom is 21.0 Å above the bottom cation plane. Its cell has 42 Å², with an electrode strained by up to 6%. It has doubts on a distorted electrode.", "r²SCAN+rVV10": 4.56, "PBEsol": 4.03, "LDA": 4.1, "RPBE": 4.06}, {"member": "O-ended IrO₂(101)", "note": "There is one in 50 Å², and the emptied site is 16.7 Å above the bottom cation plane, the atom is 21.8 Å above the bottom cation plane and it has taken the site of one of the electrode's O, so the energy is that of an exchange, and not of an interstitial. Its cell has 50 Å², with an electrode strained by up to 4%. It has doubts on a distorted electrode and large moves of the atoms near its defect. ", "r²SCAN+rVV10": -1.5, "PBEsol": -1.52, "LDA": -1.51, "RPBE": -1.53}, {"member": "O-ended RuO₂(101)", "note": "There is one in 50 Å², and the emptied site is 16.6 Å above the bottom cation plane, the atom is 21.6 Å above the bottom cation plane and it has taken the site of one of the electrode's O, so the energy is that of an exchange, and not of an interstitial. Its cell has 50 Å², with an electrode strained by up to 4%. It has doubts on a distorted electrode and large moves of the atoms near its defect. ", "r²SCAN+rVV10": -0.62, "PBEsol": -0.75, "LDA": -0.74, "RPBE": -0.75}, {"member": "RhAl(110)", "note": "There is one in 83 Å², and the emptied site is 16.7 Å above the bottom cation plane and the atom is 22.0 Å above the bottom cation plane. Its cell has 83 Å², with an electrode strained by up to 6%. It has doubts on a distorted electrode and the k-mesh.", "r²SCAN+rVV10": 4.61, "PBEsol": 4.04, "LDA": 3.91, "RPBE": 4.49}, {"member": "RuAl(110)", "note": "There is one in 83 Å², and the emptied site is 17.0 Å above the bottom cation plane and the atom is 21.9 Å above the bottom cation plane. Its cell has 83 Å², with an electrode strained by up to 6%. It has doubts on a distorted electrode.", "r²SCAN+rVV10": 2.86, "PBEsol": 2.49, "LDA": 2.51, "RPBE": 2.62}, {"member": "W(110)", "note": "There is one in 42 Å², and the emptied site is 16.9 Å above the bottom cation plane and the atom is 21.0 Å above the bottom cation plane. Its cell has 42 Å², with an electrode strained by up to 2%.", "r²SCAN+rVV10": 3.47, "PBEsol": 2.85, "LDA": 2.8, "RPBE": 3.18}, {"member": "WSi₂(110)", "note": "There is one in 75 Å², and the emptied site is 16.8 Å above the bottom cation plane and the atom is 20.8 Å above the bottom cation plane. Its cell has 75 Å², with an electrode strained by up to 3%. It has doubts on a distorted electrode.", "r²SCAN+rVV10": 4.65, "PBEsol": 4.08, "LDA": 4.07, "RPBE": 4.3}], "agreement": {"margin": 0.05, "all methods": {"on_each_member's_sign": {"agree": 11, "disagree": 0}, "on_each_pair's_order": {"agree": 46, "disagree": 7, "too_close_to_tell": 2}}, "PBEsol against r²SCAN+rVV10": {"on_each_member's_sign": {"agree": 11, "disagree": 0}, "on_each_pair's_order": {"agree": 50, "disagree": 1, "too_close_to_tell": 4}, "mean_difference": -0.466, "mean_absolute_difference_as_percent_of_the_mean_size": 13.3, "mean_absolute_difference_in_changes_between_members_as_percent_of_their_mean_size": 9.1}, "LDA against r²SCAN+rVV10": {"on_each_member's_sign": {"agree": 11, "disagree": 0}, "on_each_pair's_order": {"agree": 50, "disagree": 1, "too_close_to_tell": 4}, "mean_difference": -0.495, "mean_absolute_difference_as_percent_of_the_mean_size": 14.2, "mean_absolute_difference_in_changes_between_members_as_percent_of_their_mean_size": 12.4}, "RPBE against r²SCAN+rVV10": {"on_each_member's_sign": {"agree": 11, "disagree": 0}, "on_each_pair's_order": {"agree": 47, "disagree": 3, "too_close_to_tell": 5}, "mean_difference": -0.265, "mean_absolute_difference_as_percent_of_the_mean_size": 7.7, "mean_absolute_difference_in_changes_between_members_as_percent_of_their_mean_size": 9.6}}}]}